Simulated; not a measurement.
{"material": "P6₃/mmc Ho(10-11) on R-3m SrZrN₂(10-14)", "family": "metals on semiconductors and insulators", "design": {"substrate": "SrZrN2", "film": "Ho", "fit": 1}, "method": "One abrupt interface between two stoichiometric slabs in vacuum, at 0 K, with the film strained to the substrate. Indices are on the axes of each space group's standard setting. Each crystal was relaxed beforehand in r²SCAN+rVV10 in VASP. The learned potential PET-MAD ranked its faces and endings, and with D3 chose the arrangement, and but for magnetic metals and some other magnets set the film's thinning and inner displacements and each slab's far face, which DFT holds as they are. r²SCAN+rVV10 in our DFT code (PAW, 480 eV, dipole correction) relaxed up to 6 Å on each side of the interface, and the same atoms of each slab alone, for up to three pairs of endings. The values are those of the pair with the highest work of separation less the cost of its two cuts, which is the potential's less what the bare slabs gain in DFT. Band edges are those of the unstrained bulk crystals in HSE06, plus any spin–orbit shift from r²SCAN in VASP, lined up by the atoms' potentials in each slab's middle, and followed to the interface along any field there.", "check_against_measurements": {"summary": "The barriers were compared with published measurements on 249 pairs, whatever face was measured and with a pair's two barriers related by its measured gap, and were 0.45 eV off for electrons and 0.53 for holes (root mean square), with the largest misses on wide gaps. Their differences between two substrates under one metal beat predicting none, though for electrons only narrowly without the gaps of over 5 eV, but those between two metals on one substrate didn't: they were 0.44 eV off against 0.38, though 70% of those measured at 0.2 eV or more had the right sign. The works were compared with those of 62 pairs, mostly from liquid drops on ceramics or glass and then raised by 28% (the median by which the solid metals' calculated surface energies exceed their liquids' measured surface tensions), and were 0.76 J/m² too high on average, most of all on nitrides, SiC and diamond, and their differences were worse than predicting none (1.04 against 0.54 J/m²). The dipole is unchecked. Where two metals' barriers were calculated to differ by 0.65 eV or more, the measured difference was typically a third of that, so a ranking of metals is the calculation's, and may not hold in real contacts. The 25 electron barriers that were calculated at 0.6 eV or less, with 1.5 eV or more for holes, were 0.5 eV too low on average. About a fifth of the library was added after this comparison: most of its magnets, ordered alloys and semimetals, every crystal of over 24 atoms, and those with Pr, Nd or a noble gas. Eleven electron barriers with those metals, seven of them Cr's, were then 0.77 eV off, or 0.43 without Cr on BN, which was 2.2 eV too low. Three more were stopped unfinished.", "properties": {"electron barrier": {"bar": "missed, with an error in a change of substrate of 0.63 eV, against a bar of 0.40 and 1.31 for predicting no change", "least_change_taken_as_resolved": "0.65 eV"}, "hole barrier": {"bar": "missed, with an error in a change of substrate of 0.80 eV, against a bar of 0.40 and 1.71 for predicting no change", "least_change_taken_as_resolved": "0.8 eV"}}, "failed": {"a barrier's change between two metals on one substrate": "an error of 0.44 eV, against a bar of 0.40 and 0.38 for predicting no change", "work of separation": "an error in a change of 1.04 J/m², against a bar of 0.45 and 0.54 for predicting no change"}}, "known_limit": "Against measurements of liquid metals on crystals with a gap, this method's works of separation did worse than predicting no change. They are those of ideal, clean faces, and can be many times the measured ones, above all on diamond, SiC and nitrides. Where our DFT code holds a lanthanide's 4f shell in the core, it uses pslibrary's PAW files with an added f projector. That projector was set by agreement with VASP, so a repeat in VASP isn't wholly independent. Our DFT code often warns that a k-mesh, which is shifted off Γ, lacks the crystal's symmetry. For 107 bulk crystals with that warning, the HSE06 gaps were within 0.1 eV of VASP's. Its effect on the slabs is untested.", "warnings": ["The 4f electrons of Ho are held in the core, as for a trivalent atom, by pslibrary's PAW files with an added f projector that was set by agreement with VASP.", "Nothing tests how far the two crystals would react in time, or whether this interface could be grown. Other faces, endings or oxygen contents can give very different values."], "caution": "Some of these results are doubtful; see the notes after them.", "substrate": {"formula": "SrZrN2", "space_group": "R-3m", "lattice_lengths_A": [3.37, 3.37, 17.731], "face": "(10-14)", "cells_in_the_ending": 1, "outer_planes_before_relaxing": "SrZrN, N at 0.3 Å, SrZrN at 2.5 Å, N at 2.8 Å", "on_the_relaxed_bare_face": "each element's outermost atom lies at a depth of 0.0 Å for Sr, 0.2 Å for N and 0.4 Å for Zr", "hse06_gap_eV": 1.15, "r2scan_rvv10_gap_without_spin_orbit_coupling_eV": 0.6, "spin_orbit_coupling_included": true, "bare_ionisation_energy_eV": 3.49, "bare_electron_affinity_eV": 2.35}, "film": {"formula": "Ho", "space_group": "P6_3/mmc", "lattice_lengths_A": [3.595, 3.595, 5.544], "face": "(10-11)", "cells_in_the_ending": 1, "outer_planes_before_relaxing": "Ho, Ho at 0.5 Å, Ho at 2.7 Å", "note": "The lattice lengths are the unstrained crystal's, and the bare levels the strained film's.", "bare_work_function_eV": 3.25}, "fit": "4 cells of Ho(10-11) on 4 of SrZrN₂(10-14), with [11-2-3] along [1-210], in 95.4 Å² and 200 atoms; the film is strained by +4.4% and −0.1% in the plane and −1.6% along its normal", "values": {"electron_barrier_eV": -0.29, "hole_barrier_eV": 1.44, "work_of_separation_J_per_m2": 1.9, "shortest_distance_across_A": 2.21, "interface_dipole_eV": 1.19}, "standard_errors": {"electron_barrier_eV": 0.29, "hole_barrier_eV": 0.29, "interface_dipole_eV": 0.29}, "definitions": {"electron_barrier_eV": "The substrate's conduction edge less the Fermi level.", "hole_barrier_eV": "The Fermi level less the substrate's valence edge.", "work_of_separation_J_per_m2": "The energy to part the interface into two relaxed slabs, with the film still strained.", "shortest_distance_across_A": "The shortest distance between an atom of the substrate and one of the film.", "interface_dipole_eV": "How far joining raises the film's levels against the substrate's, from where a common vacuum level puts them.", "standard_errors": "Rough allowances for tied endings, a field in a slab, charge in r²SCAN's bands or a semimetal's gap on the k-mesh. They aren't statistical, and leave out the method's own error."}, "search": ["the learned potential PET-MAD, with D3's dispersion, relaxed 32 placings, and has a work of separation of 1.62 J/m² for this one", "SrZrN₂ ends, before relaxing and in one cell of its face, in SrZrN, N at 0.3 Å, SrZrN at 2.5 Å, N at 2.8 Å", "Ho ends, before relaxing and in one cell of its face, in Ho, Ho at 0.5 Å, Ho at 2.7 Å", "the potential has no spin, and was given Y in place of Ho"], "other_endings": [], "bonding": "shortest distance across 2.21 Å (Ho–N, the film's atom first); contacts within 1.17 times their covalent radii and 0.7 Å of both atoms' shortest: Ho–N 8.4 per nm² at 2.21–2.43 Å", "structure": {"cell_A": [[-6.739, 0.0, 0.0], [-3.37, -14.152, 0.0], [0.0, 0.0, 50.4]], "symbols": "N Sr Zr N N Sr Zr N N Sr Zr N N Sr Zr N N Sr Zr N N Sr Zr N N Sr Zr N N Sr Zr N N Sr Zr N N Sr Zr N N Sr Zr N N Sr Zr N N Sr Zr N N Sr Zr N N Sr Zr N N Sr Zr N N Sr Zr N N Sr Zr N N Sr Zr N N Sr Zr N N Sr Zr N N Sr Zr N N Sr Zr N N Sr Zr N N Sr Zr N N Sr Zr N N Sr Zr N N Sr Zr N N Sr Zr N N Sr Zr N N Sr Zr N N Sr Zr N N Sr Zr N N Sr Zr N N Sr Zr N N Sr Zr N N Sr Zr N N Sr Zr N N Sr Zr N N Sr Zr N Ho Ho Ho Ho Ho Ho Ho Ho Ho Ho Ho Ho Ho Ho Ho Ho Ho Ho Ho Ho Ho Ho Ho Ho Ho Ho Ho Ho Ho Ho Ho Ho Ho Ho Ho Ho Ho Ho Ho Ho", "substrate_atoms": 160, "positions_from_the_learned_potential_A": [[-3.38, -5.33, 7.57], [-5.05, -0.34, 7.35], [-5.05, -3.89, 7.78], [-3.38, -2.31, 7.79], [-5.06, -3.76, 9.86], [-3.37, -5.8, 10.02], [-3.37, -2.16, 9.98], [-5.06, -0.7, 10.14], [-3.37, -2.14, 12.27], [-5.05, -4.16, 12.43], [-5.05, -0.62, 12.43], [-3.37, -6.17, 12.6], [-5.05, -0.54, 14.71], [-3.37, -2.55, 14.87], [-3.37, -6.09, 14.87], [-5.05, -4.57, 15.03], [-3.37, -6.01, 17.15], [-5.05, -0.95, 17.31], [-5.05, -4.49, 17.31], [-3.37, -2.96, 17.47], [-5.05, -4.4, 19.59], [-3.37, -6.42, 19.75], [-3.37, -2.88, 19.75], [-5.05, -1.36, 19.91], [-3.37, -2.8, 22.02], [-5.05, -4.81, 22.18], [-5.05, -1.28, 22.18], [-3.37, -6.83, 22.35], [-5.05, -1.2, 24.46], [-3.37, -3.21, 24.62], [-3.37, -6.75, 24.62], [-5.05, -5.22, 24.78], [-3.38, -6.67, 26.91], [-5.07, -1.57, 27.03], [-5.07, -5.17, 27.01], [-3.39, -3.62, 27.2], [-5.07, -5.02, 29.39], [-6.7, -7.01, 29.53], [-6.78, -3.54, 29.34], [-5.11, -2.04, 29.75], [-6.75, -5.33, 7.57], [-1.68, -0.34, 7.35], [-1.68, -3.89, 7.78], [-6.75, -2.31, 7.79], [-1.69, -3.76, 9.86], [-6.74, -5.8, 10.02], [-6.74, -2.16, 9.98], [-1.69, -0.7, 10.14], [-6.74, -2.14, 12.27], [-1.68, -4.16, 12.43], [-1.68, -0.62, 12.43], [-6.74, -6.17, 12.6], [-1.68, -0.54, 14.71], [-6.74, -2.55, 14.87], [-6.74, -6.09, 14.87], [-1.68, -4.57, 15.03], [-6.74, -6.01, 17.15], [-1.68, -0.95, 17.31], [-1.68, -4.49, 17.31], [-6.74, -2.96, 17.47], [-1.68, -4.4, 19.59], [-6.74, -6.42, 19.75], [-6.74, -2.88, 19.75], [-1.68, -1.36, 19.91], [-6.74, -2.8, 22.02], [-1.68, -4.81, 22.18], [-1.68, -1.28, 22.18], [-6.74, -6.83, 22.35], [-1.68, -1.2, 24.46], [-6.74, -3.21, 24.62], [-6.74, -6.75, 24.62], [-1.68, -5.22, 24.78], [-6.74, -6.67, 26.91], [-1.7, -1.58, 27.03], [-1.69, -5.17, 27.02], [-6.76, -3.62, 27.2], [-1.7, -5.07, 29.4], [-3.38, -7.01, 29.48], [-3.44, -3.55, 29.31], [-1.73, -2.04, 29.64], [-3.38, -12.4, 7.57], [-5.05, -7.42, 7.35], [-5.05, -10.96, 7.78], [-3.38, -9.39, 7.79], [-5.06, -10.84, 9.86], [-3.37, -12.88, 10.02], [-3.37, -9.23, 9.98], [-5.06, -7.78, 10.14], [-3.37, -9.22, 12.27], [-5.05, -11.23, 12.43], [-5.05, -7.69, 12.43], [-3.37, -13.25, 12.6], [-5.05, -7.61, 14.71], [-3.37, -9.63, 14.87], [-3.37, -13.17, 14.87], [-5.05, -11.64, 15.03], [-3.37, -13.09, 17.15], [-5.05, -8.02, 17.31], [-5.05, -11.56, 17.31], [-3.37, -10.04, 17.47], [-5.05, -11.48, 19.59], [-3.37, -13.5, 19.75], [-3.37, -9.96, 19.75], [-5.05, -8.43, 19.91], [-3.37, -9.88, 22.02], [-5.05, -11.89, 22.18], [-5.05, -8.35, 22.18], [-3.37, -13.9, 22.35], [-5.05, -8.27, 24.46], [-3.37, -10.29, 24.62], [-3.37, -13.82, 24.62], [-5.05, -12.3, 24.78], [-3.37, -13.74, 26.91], [-5.04, -8.65, 27.03], [-5.04, -12.25, 27.01], [-3.35, -10.7, 27.2], [-5.02, -12.12, 29.45], [-6.76, -14.09, 29.5], [-6.69, -10.6, 29.33], [-5.02, -9.11, 29.7], [-6.75, -12.4, 7.57], [-8.42, -7.42, 7.35], [-8.42, -10.96, 7.78], [-6.75, -9.39, 7.79], [-8.43, -10.84, 9.86], [-6.74, -12.88, 10.02], [-6.74, -9.23, 9.98], [-8.43, -7.78, 10.14], [-6.74, -9.22, 12.27], [-8.42, -11.23, 12.43], [-8.42, -7.69, 12.43], [-6.74, -13.25, 12.6], [-8.42, -7.61, 14.71], [-6.74, -9.63, 14.87], [-6.74, -13.17, 14.87], [-8.42, -11.64, 15.03], [-6.74, -13.09, 17.15], [-8.42, -8.02, 17.31], [-8.42, -11.56, 17.31], [-6.74, -10.04, 17.47], [-8.42, -11.48, 19.59], [-6.74, -13.5, 19.75], [-6.74, -9.96, 19.75], [-8.42, -8.43, 19.91], [-6.74, -9.88, 22.02], [-8.42, -11.89, 22.18], [-8.42, -8.35, 22.18], [-6.74, -13.9, 22.35], [-8.42, -8.27, 24.46], [-6.74, -10.29, 24.62], [-6.74, -13.82, 24.62], [-8.42, -12.3, 24.78], [-6.74, -13.74, 26.92], [-8.41, -8.65, 27.03], [-8.41, -12.24, 27.02], [-6.71, -10.7, 27.2], [-8.39, -12.12, 29.43], [-3.39, -14.1, 29.47], [-3.32, -10.6, 29.33], [-8.39, -9.11, 29.64], [-6.04, -3.46, 43.05], [-2.7, -4.47, 42.63], [-7.08, -5.65, 40.47], [-3.74, -6.62, 39.99], [-2.26, -4.3, 37.67], [-5.68, -5.26, 37.22], [-3.3, -6.54, 34.81], [-7.34, -3.76, 34.54], [-5.04, -4.99, 32.08], [-1.71, -5.31, 31.81], [-5.2, -7.0, 43.05], [-8.59, -8.01, 42.63], [-6.24, -9.19, 40.47], [-2.89, -10.15, 39.99], [-8.16, -7.84, 37.67], [-4.83, -8.8, 37.22], [-2.79, -10.15, 34.84], [-6.7, -7.27, 34.46], [-4.9, -8.83, 32.02], [-8.31, -8.93, 31.92], [-4.36, -10.54, 43.05], [-7.75, -11.55, 42.63], [-5.4, -12.73, 40.47], [-8.79, -13.69, 39.99], [-7.32, -11.38, 37.67], [-3.99, -12.34, 37.22], [-8.35, -13.63, 34.97], [-6.21, -10.85, 34.56], [-4.83, -12.25, 31.85], [-8.29, -12.2, 31.87], [-3.51, -14.08, 43.05], [-3.54, -0.94, 42.63], [-1.18, -2.11, 40.47], [-4.58, -3.08, 39.99], [-3.1, -0.76, 37.67], [-6.52, -1.72, 37.22], [-3.99, -2.97, 34.94], [-1.59, -0.24, 34.57], [-5.52, -1.65, 32.07], [-2.13, -2.01, 31.87]], "relaxed_positions_A": [[-3.38, -5.33, 7.57], [-5.05, -0.34, 7.35], [-5.05, -3.89, 7.78], [-3.38, -2.31, 7.79], [-5.06, -3.76, 9.86], [-3.37, -5.8, 10.02], [-3.37, -2.16, 9.98], [-5.06, -0.7, 10.14], [-3.37, -2.14, 12.27], [-5.05, -4.16, 12.43], [-5.05, -0.62, 12.43], [-3.37, -6.17, 12.6], [-5.05, -0.54, 14.71], [-3.37, -2.55, 14.87], [-3.37, -6.09, 14.87], [-5.05, -4.57, 15.03], [-3.37, -6.01, 17.15], [-5.05, -0.95, 17.31], [-5.05, -4.49, 17.31], [-3.37, -2.96, 17.47], [-5.05, -4.4, 19.59], [-3.37, -6.42, 19.75], [-3.37, -2.88, 19.75], [-5.05, -1.36, 19.91], [-3.37, -2.8, 22.02], [-5.05, -4.81, 22.18], [-5.05, -1.28, 22.18], [-3.37, -6.83, 22.35], [-5.05, -1.2, 24.46], [-3.37, -3.21, 24.62], [-3.37, -6.75, 24.62], [-5.05, -5.22, 24.78], [-3.37, -6.65, 26.94], [-5.07, -1.55, 27.03], [-5.06, -5.18, 26.97], [-3.39, -3.62, 27.22], [-5.07, -5.02, 29.5], [-6.7, -7.0, 29.52], [-6.77, -3.53, 29.32], [-5.11, -2.05, 29.76], [-6.75, -5.33, 7.57], [-1.68, -0.34, 7.35], [-1.68, -3.89, 7.78], [-6.75, -2.31, 7.79], [-1.69, -3.76, 9.86], [-6.74, -5.8, 10.02], [-6.74, -2.16, 9.98], [-1.69, -0.7, 10.14], [-6.74, -2.14, 12.27], [-1.68, -4.16, 12.43], [-1.68, -0.62, 12.43], [-6.74, -6.17, 12.6], [-1.68, -0.54, 14.71], [-6.74, -2.55, 14.87], [-6.74, -6.09, 14.87], [-1.68, -4.57, 15.03], [-6.74, -6.01, 17.15], [-1.68, -0.95, 17.31], [-1.68, -4.49, 17.31], [-6.74, -2.96, 17.47], [-1.68, -4.4, 19.59], [-6.74, -6.42, 19.75], [-6.74, -2.88, 19.75], [-1.68, -1.36, 19.91], [-6.74, -2.8, 22.02], [-1.68, -4.81, 22.18], [-1.68, -1.28, 22.18], [-6.74, -6.83, 22.35], [-1.68, -1.2, 24.46], [-6.74, -3.21, 24.62], [-6.74, -6.75, 24.62], [-1.68, -5.22, 24.78], [-6.74, -6.65, 26.93], [-1.7, -1.56, 27.03], [-1.69, -5.18, 26.99], [-6.75, -3.61, 27.24], [-1.69, -5.04, 29.46], [-3.35, -6.99, 29.51], [-3.43, -3.53, 29.31], [-1.74, -2.05, 29.67], [-3.38, -12.4, 7.57], [-5.05, -7.42, 7.35], [-5.05, -10.96, 7.78], [-3.38, -9.39, 7.79], [-5.06, -10.84, 9.86], [-3.37, -12.88, 10.02], [-3.37, -9.23, 9.98], [-5.06, -7.78, 10.14], [-3.37, -9.22, 12.27], [-5.05, -11.23, 12.43], [-5.05, -7.69, 12.43], [-3.37, -13.25, 12.6], [-5.05, -7.61, 14.71], [-3.37, -9.63, 14.87], [-3.37, -13.17, 14.87], [-5.05, -11.64, 15.03], [-3.37, -13.09, 17.15], [-5.05, -8.02, 17.31], [-5.05, -11.56, 17.31], [-3.37, -10.04, 17.47], [-5.05, -11.48, 19.59], [-3.37, -13.5, 19.75], [-3.37, -9.96, 19.75], [-5.05, -8.43, 19.91], [-3.37, -9.88, 22.02], [-5.05, -11.89, 22.18], [-5.05, -8.35, 22.18], [-3.37, -13.9, 22.35], [-5.05, -8.27, 24.46], [-3.37, -10.29, 24.62], [-3.37, -13.82, 24.62], [-5.05, -12.3, 24.78], [-3.37, -13.73, 26.94], [-5.04, -8.63, 27.02], [-5.05, -12.26, 26.98], [-3.36, -10.69, 27.23], [-5.06, -12.11, 29.49], [-6.78, -14.07, 29.51], [-6.71, -10.59, 29.32], [-5.01, -9.12, 29.72], [-6.75, -12.4, 7.57], [-8.42, -7.42, 7.35], [-8.42, -10.96, 7.78], [-6.75, -9.39, 7.79], [-8.43, -10.84, 9.86], [-6.74, -12.88, 10.02], [-6.74, -9.23, 9.98], [-8.43, -7.78, 10.14], [-6.74, -9.22, 12.27], [-8.42, -11.23, 12.43], [-8.42, -7.69, 12.43], [-6.74, -13.25, 12.6], [-8.42, -7.61, 14.71], [-6.74, -9.63, 14.87], [-6.74, -13.17, 14.87], [-8.42, -11.64, 15.03], [-6.74, -13.09, 17.15], [-8.42, -8.02, 17.31], [-8.42, -11.56, 17.31], [-6.74, -10.04, 17.47], [-8.42, -11.48, 19.59], [-6.74, -13.5, 19.75], [-6.74, -9.96, 19.75], [-8.42, -8.43, 19.91], [-6.74, -9.88, 22.02], [-8.42, -11.89, 22.18], [-8.42, -8.35, 22.18], [-6.74, -13.9, 22.35], [-8.42, -8.27, 24.46], [-6.74, -10.29, 24.62], [-6.74, -13.82, 24.62], [-8.42, -12.3, 24.78], [-6.74, -13.73, 26.94], [-8.41, -8.63, 27.02], [-8.42, -12.25, 26.98], [-6.73, -10.69, 27.23], [-8.42, -12.1, 29.5], [-3.4, -14.08, 29.52], [-3.33, -10.58, 29.32], [-8.39, -9.11, 29.68], [-5.76, -3.54, 42.76], [-2.42, -4.55, 42.34], [-6.8, -5.73, 40.18], [-3.46, -6.69, 39.7], [-1.98, -4.38, 37.38], [-5.4, -5.34, 36.93], [-3.12, -6.63, 34.6], [-7.06, -3.75, 34.35], [-4.99, -5.03, 31.93], [-1.68, -5.14, 31.83], [-4.92, -7.08, 42.76], [-8.31, -8.09, 42.34], [-5.96, -9.27, 40.18], [-2.62, -10.23, 39.7], [-7.88, -7.92, 37.38], [-4.55, -8.87, 36.93], [-2.7, -10.27, 34.68], [-6.52, -7.23, 34.27], [-4.73, -8.88, 31.96], [-8.13, -8.92, 31.92], [-4.08, -10.62, 42.76], [-7.47, -11.63, 42.34], [-5.12, -12.8, 40.18], [-8.51, -13.77, 39.7], [-7.04, -11.46, 37.38], [-3.71, -12.41, 36.93], [-7.92, -13.7, 34.69], [-6.16, -10.7, 34.4], [-5.05, -12.17, 31.79], [-8.48, -12.12, 31.85], [-3.23, -14.16, 42.76], [-3.26, -1.01, 42.34], [-0.91, -2.19, 40.18], [-4.3, -3.15, 39.7], [-2.83, -0.84, 37.38], [-6.24, -1.8, 36.93], [-3.71, -3.1, 34.68], [-1.17, -0.2, 34.34], [-5.46, -1.76, 32.01], [-2.1, -1.91, 31.85]], "largest_force_eV_per_A": 0.073}, "notes_on_the_results": {"warnings": ["The Fermi level has reached r²SCAN's own conduction band, whose carriers hold it back, so the barriers are less sure. The edges are read just behind the relaxed atoms.", "A negative barrier's size isn't reliable, since the edges were corrected after the charge had settled, and the k-mesh misses the band's extremum. It means that there is little or no barrier, and that the other is about the gap.", "The joined cell has rearranged, moving an atom of Ho in Ho by 2.1 Å, and another search could end elsewhere."]}, "run_times": ["structure search with the learned potential PET-MAD and D3 (200 atoms): 357 s on 16 vCPUs (AMD EPYC).", "r²SCAN+rVV10 potentials and edges of a bulk crystal in our DFT code (4 atoms): 5 s on 16 vCPUs (AMD EPYC).", "HSE06 band edges of a bulk crystal in our DFT code (4 atoms): 13 s on 16 vCPUs (AMD EPYC).", "r²SCAN+rVV10 relaxation of a slab in our DFT code, 4 runs (40 to 200 atoms): 161 to 4,217 s each on 16 vCPUs (Intel Xeon).", "r²SCAN+rVV10 single point of a slab in our DFT code (200 atoms): 291 s on 60 vCPUs (Intel Xeon).", "r²SCAN+rVV10 single point of a slab in our DFT code, 2 runs (40 to 160 atoms): 63 to 200 s each on 16 vCPUs (Intel Xeon)."]}